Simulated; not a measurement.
{"formula": "SrY2IrO6", "space_group": "P2_1/c", "property": "Bader charges", "method": {"name": "r²SCAN, with Bader's analysis of the density", "program": "our DFT code", "known_error": "In our tests on over 100 crystals, our DFT code's and VASP's mean charges of an element differed by 0.01 e in the median, and by about 0.3 e at most, in perchlorates, where our DFT code's match a calculation with all the electrons."}, "notes": ["A Bader charge is not an oxidation state: in a salt it's usually smaller, and in an alloy it also counts how the atoms share the space.", "Our own script averages the atoms' charges, and gives any maximum of the density on a bond between two like atoms of a non-metal or metalloid to those atoms.", "The values leave out spin–orbit coupling.", "The remaining notes are on the crystal's structure and ground state.", "The magnetic orders were compared without spin–orbit coupling, which is strong on Ir, and can change which is lowest.", "r²SCAN can choose the wrong magnetic order, or give one to a crystal that really has none."], "caution": "The crystal's structure or ground state is in some doubt; see the notes after the results.", "values": {"mean_charges_e": {"Sr": 1.57, "Y": 2.22, "Ir": 1.74, "O": -1.29}, "mean_basin_volumes_Å3": {"Y": 13.1, "Sr": 16.4, "Ir": 12.7, "O": 13.7}}, "structure": {"cell": {"a": 5.515, "b": 5.986, "c": 10, "beta": 123.61}, "sites": [["Y", "4e", 0.213, 0.0373, 0.7203], ["Sr", "2a", 0, 0, 0], ["Ir", "2d", 0.5, 0, 0.5], ["O", "4e", 0.162, 0.1533, 0.4772], ["O", "4e", 0.2251, 0.7359, 0.3835], ["O", "4e", 0.4295, 0.1246, 0.2865]], "relaxed_in": "r²SCAN", "starting_structure": "a guess, made by putting other elements into a known structure and scaling its cell"}, "ground_state": {"method": "r²SCAN", "program": "our DFT code", "energy_above_hull_meV_per_atom": 155, "magnetic_order": "antiferromagnetic"}, "notes_on_the_results": {"notes": ["The remaining notes are on the crystal's structure and ground state.", "The crystal's relaxation moved far from the starting structure.", "The ground state's band edges weren't searched for again with spin–orbit coupling, so its gap with that may be too wide.", "Without a U, the gap in r²SCAN of a compound with moments on an open d shell can be several times too narrow.", "Spin–orbit coupling takes the ground state's largest spin moment from 0.48 to 0.33 μB."]}, "run_times": {"this_property": ["Our DFT code, r²SCAN single point with Bader charges (40 atoms, 80 k-points, spin-polarised): 1.7 min on 16 vCPUs (AMD EPYC)."]}}